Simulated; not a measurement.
{"formula": "Eu6CrSi2S14", "space_group": "P3", "property": "plasma frequency and Fermi velocity", "method": {"name": "r²SCAN", "program": "The DFT code and BoltzTraP2 26.3.1", "known_error": "In our tests on 28 metals, its plasma frequencies missed the measured ones by 13% in the median and were mostly too high, most of all in the magnets Fe and FeSn, at 1.7 and 2.6 times the measured."}, "notes": ["BoltzTraP2 interpolated the bands from 628 irreducible k-points. The sums over the Fermi surface are at 300 K, without spin–orbit coupling. The plasma frequency is Drude's, unscreened. All electrons are taken to have one mean free path λ, which isn't calculated. Correlations that make electrons heavier are left out.", "r²SCAN puts europium's filled 4f states too high, so the real crystal may be a semiconductor, with no Fermi surface.", "These are the figures of the magnetic order that is given, and can change much with that order.", "The remaining notes are on the crystal's structure and ground state.", "r²SCAN can make the volume of a compound of divalent Eu 5% too small.", "r²SCAN can give a metal moments that are too large, or that the real one lacks, and can choose the wrong order."], "caution": "The crystal's structure or ground state is in some doubt; see the notes after the results.", "structure": {"cell": {"a": 10.051, "c": 5.844}, "sites": [["Eu", "3d", 0.13, 0.3659, 0], ["Eu", "3d", 0.3612, 0.2298, 0.5], ["Cr", "1a", 0, 0, 0.7791], ["Si", "1b", "1/3", "2/3", 0.4213], ["Si", "1c", "2/3", "1/3", 0.9189], ["S", "1b", "1/3", "2/3", 0.7804], ["S", "1c", "2/3", "1/3", 0.2772], ["S", "3d", 0.0863, 0.2311, 0.5518], ["S", "3d", 0.1097, 0.5868, 0.2845], ["S", "3d", 0.2307, 0.1491, 0.0109], ["S", "3d", 0.5264, 0.1098, 0.7794]], "relaxed_in": "r²SCAN", "starting_structure": "a guess, made by putting other elements into another crystal's structure, and relaxing or resizing it with learned potentials"}, "values": {"plasma_frequency_eV": 0.37, "rms_fermi_velocity_1e5_m_per_s": 0.35, "resistivity_times_mean_free_path_1e-16_ohm_m2": 143, "lowest_plasma_frequency_eV": 0.36, "highest_plasma_frequency_eV": 0.38, "resistivity_times_mean_free_path_along_best_axis_1e-16_ohm_m2": 137, "resistivity_times_mean_free_path_along_worst_axis_1e-16_ohm_m2": 146, "spin_polarisation_of_current_percent": 100}, "ground_state": {"method": "r²SCAN", "program": "dft", "energy_above_hull_meV_per_atom": 8, "magnetic_order": "ferromagnetic"}, "notes_on_the_results": {"notes": ["The plasma frequency is 0.36 eV in the ab plane and 0.38 along c, with a root mean square of 0.37.", "The resistivity times λ is 146 × 10⁻¹⁶ Ω m² in the ab plane and 137 along c, with a harmonic mean of 143.", "The mean plasma frequency is 0.37 eV for the majority spin and 0.00 eV for the minority spin, which add in squares. In these sums the two spins have 0.96 and 0.00 states per eV and atom. With one relaxation time, the current's spin polarisation is 100%, in favour of the majority spin.", "The remaining notes are on the crystal's structure and ground state.", "r²SCAN puts europium's filled 4f states too high, which often closes a gap, and then makes its magnetic order unreliable. In that functional the crystal's electrons nearly fill whole bands, so the real one may well be a semiconductor."]}, "run_times": {"this_property": ["r²SCAN single point with band energies, 12 runs (23 atoms, 252 k-points, spin-polarised): from 2.0 min to 8.7 min (both of those: bands at 160 k-points) on 16 vCPUs, summing to 59 min.", "BoltzTraP2, band interpolation and Boltzmann transport, 4 runs (23 atoms, 20 bands): from 6 s (34 irreducible k-points) to 8 s (233 irreducible k-points) on 4 vCPUs, summing to 27 s.", "Together these used 16 vCPU-hours."]}}